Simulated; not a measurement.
{"formula": "Rb2Se", "space_group": "Pnma", "property": "effective masses", "method": {"name": "r²SCAN+rVV10 without spin–orbit coupling or phonons, as the bare bands' conductivity masses, averaged over each edge's carriers at 300 K", "program": "The DFT code and BoltzTraP2 26.3.1", "known_error": "We have no test on bands as narrow as its holes', whose masses depend strongly on the functional, and whose real carriers often hop as small polarons, while in our tests the electrons' masses of 12 semiconductors were 8% off HSE06's."}, "notes": ["A carrier's mass is the harmonic mean over directions.", "The distance to the next band is the least at one k-point, among the states within 0.1 eV of the edge.", "The remaining notes are on the crystal's structure and ground state.", "The gap in r²SCAN+rVV10 is typically 20 to 30% too narrow, by our tests."], "values": {"electron_mass_mₑ": 0.29, "electron_density_of_states_mass_mₑ": 0.29, "effective_density_of_conduction_states_at_300_K_per_cm3": 3.8e+18, "conduction_bottom_at": "Γ", "distance_to_the_next_conduction_band_eV": 1.24, "hole_mass_mₑ": 3.1, "hole_masses_by_direction_mₑ": {"along b": 1.5, "along c": 5.2, "along a": 7.7}, "hole_density_of_states_mass_mₑ": 3.2, "effective_density_of_valence_states_at_300_K_per_cm3": 1.4e+20, "valence_top_at": "Γ", "distance_to_the_next_valence_band_eV": 0.0}, "structure": {"cell": {"a": 8.404, "b": 5.233, "c": 10.293}, "sites": [["Rb", "4c", 0.0272, 0.25, 0.1772], ["Rb", "4c", 0.1515, 0.25, 0.5734], ["Se", "4c", 0.2474, 0.25, 0.8876]], "relaxed_in": "r²SCAN+rVV10", "starting_structure": "a guess, made by putting other elements into another crystal's structure, and relaxing or resizing it with learned potentials"}, "ground_state": {"method": "r²SCAN+rVV10", "program": "dft", "energy_above_hull_meV_per_atom": 0, "magnetic_order": "none"}, "run_times": {"this_property": ["r²SCAN+rVV10 single point with band energies, 6 runs (12 atoms, 24 k-points): from 13 s (bands at 30 k-points) to 30 s (bands at 135 k-points) on 16 vCPUs (Intel Xeon), summing to 2.2 min.", "BoltzTraP2, band interpolation and Boltzmann transport (12 atoms, 11 bands, 418 irreducible k-points): 10 s on 4 vCPUs (AMD EPYC).", "Together these used 35 vCPU-minutes."]}}